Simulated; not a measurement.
{"material": "Pm-3m Cu₃Au(110) on Fdd2 Ba₃P₄(100)", "family": "metals on semiconductors and insulators", "design": {"substrate": "Ba3P4", "film": "Cu3Au", "fit": 1}, "method": "One abrupt interface between two stoichiometric slabs in vacuum, at 0 K, with the film strained to the substrate. Indices are on the axes of each space group's standard setting. Each crystal was relaxed beforehand in r²SCAN+rVV10 in VASP. The learned potential PET-MAD ranked its faces and endings, and with D3 chose the arrangement, and but for magnetic metals and some other magnets set the film's thinning and inner displacements and each slab's far face, which DFT holds as they are. r²SCAN+rVV10 in our DFT code (PAW, 480 eV, dipole correction) relaxed up to 6 Å on each side of the interface, and the same atoms of each slab alone, for up to three pairs of endings. The values are those of the pair with the highest work of separation less the cost of its two cuts, which is the potential's less what the bare slabs gain in DFT. Band edges are those of the unstrained bulk crystals in HSE06, plus any spin–orbit shift from r²SCAN in VASP, lined up by the atoms' potentials in each slab's middle, and followed to the interface along any field there.", "check_against_measurements": {"summary": "The barriers were compared with published measurements on 249 pairs, whatever face was measured and with a pair's two barriers related by its measured gap, and were 0.45 eV off for electrons and 0.53 for holes (root mean square), with the largest misses on wide gaps. Their differences between two substrates under one metal beat predicting none, though for electrons only narrowly without the gaps of over 5 eV, but those between two metals on one substrate didn't: they were 0.44 eV off against 0.38, though 70% of those measured at 0.2 eV or more had the right sign. The works were compared with those of 62 pairs, mostly from liquid drops on ceramics or glass and then raised by 28% (the median by which the solid metals' calculated surface energies exceed their liquids' measured surface tensions), and were 0.76 J/m² too high on average, most of all on nitrides, SiC and diamond, and their differences were worse than predicting none (1.04 against 0.54 J/m²). The dipole is unchecked. Where two metals' barriers were calculated to differ by 0.65 eV or more, the measured difference was typically a third of that, so a ranking of metals is the calculation's, and may not hold in real contacts. The 25 electron barriers that were calculated at 0.6 eV or less, with 1.5 eV or more for holes, were 0.5 eV too low on average. About a fifth of the library was added after this comparison: most of its magnets, ordered alloys and semimetals, every crystal of over 24 atoms, and those with Pr, Nd or a noble gas. Eleven electron barriers with those metals, seven of them Cr's, were then 0.77 eV off, or 0.43 without Cr on BN, which was 2.2 eV too low. Three more were stopped unfinished.", "properties": {"electron barrier": {"bar": "missed, with an error in a change of substrate of 0.63 eV, against a bar of 0.40 and 1.31 for predicting no change", "least_change_taken_as_resolved": "0.65 eV"}, "hole barrier": {"bar": "missed, with an error in a change of substrate of 0.80 eV, against a bar of 0.40 and 1.71 for predicting no change", "least_change_taken_as_resolved": "0.8 eV"}}, "failed": {"a barrier's change between two metals on one substrate": "an error of 0.44 eV, against a bar of 0.40 and 0.38 for predicting no change", "work of separation": "an error in a change of 1.04 J/m², against a bar of 0.45 and 0.54 for predicting no change"}}, "warnings": ["Nothing tests how far the two crystals would react in time, or whether this interface could be grown. Other faces, endings or oxygen contents can give very different values."], "caution": "Some of these results are doubtful; see the notes after them.", "substrate": {"formula": "Ba3P4", "space_group": "Fdd2", "lattice_lengths_A": [14.824, 18.217, 6.184], "face": "(100)", "cells_in_the_ending": 1, "outer_planes_before_relaxing": "P, P at 1.1 Å, Ba₃ at 2.3 Å (the cut goes through a plane of P₂, and leaves it partly filled, with P)", "on_the_relaxed_bare_face": "each element's outermost atom lies at a depth of 0.0 Å for P and 0.8 Å for Ba", "hse06_gap_eV": 1.07, "r2scan_rvv10_gap_without_spin_orbit_coupling_eV": 0.64, "spin_orbit_coupling_included": true, "bare_ionisation_energy_eV": 3.71, "bare_electron_affinity_eV": 2.64}, "film": {"formula": "Cu3Au", "space_group": "Pm-3m", "lattice_lengths_A": [3.726, 3.726, 3.726], "face": "(110)", "cells_in_the_ending": 1, "outer_planes_before_relaxing": "Cu₂, CuAu at 1.3 Å, Cu₂ at 2.6 Å", "on_the_relaxed_bare_face": "each element's outermost atom lies at a depth of 0.0 Å for Cu and 1.1 Å for Au", "note": "The lattice lengths are the unstrained crystal's, and the bare levels the strained film's.", "bare_work_function_eV": 4.48}, "fit": "6 cells of Cu₃Au(110) on 2 of Ba₃P₄(100), with [1-11] along [001], in 112.7 Å² and 204 atoms; the film is strained by −0.2% and −4.2% in the plane and +2.3% along its normal", "values": {"electron_barrier_eV": 0.28, "hole_barrier_eV": 0.79, "work_of_separation_J_per_m2": 1.65, "shortest_distance_across_A": 2.24, "interface_dipole_eV": 1.57}, "standard_errors": {}, "definitions": {"electron_barrier_eV": "The substrate's conduction edge less the Fermi level.", "hole_barrier_eV": "The Fermi level less the substrate's valence edge.", "work_of_separation_J_per_m2": "The energy to part the interface into two relaxed slabs, with the film still strained.", "shortest_distance_across_A": "The shortest distance between an atom of the substrate and one of the film.", "interface_dipole_eV": "How far joining raises the film's levels against the substrate's, from where a common vacuum level puts them."}, "search": ["the learned potential PET-MAD, with D3's dispersion, relaxed 32 placings of 2 pairs of endings, and has a work of separation of 1.72 J/m² for this one", "Ba₃P₄ ends, before relaxing and in one cell of its face, in P, P at 1.1 Å, Ba₃ at 2.3 Å (the cut goes through a plane of P₂, and leaves it partly filled, with P)", "Cu₃Au ends, before relaxing and in one cell of its face, in Cu₂, CuAu at 1.3 Å, Cu₂ at 2.6 Å"], "other_endings": ["in the same DFT with Cu₃Au ending in CuAu, Cu₂ at 1.3 Å, CuAu at 2.6 Å, which ranks 0.16 J/m² behind: electron barrier 0.29 eV, hole barrier 0.78 eV, dipole +1.98 eV and work of separation 1.49 J/m², with a bare work function of 4.90 eV for Cu₃Au and Cu–P nearest across (its joined cell's furthest atom, of P, moved 3.11 Å; less sure, for a field in a slab, states deep in a bare slab's gap, a rearranged joined cell, a rearranged bare slab and the start of a reaction or of mixing)"], "bonding": "shortest distance across 2.24 Å (Cu–P, the film's atom first); contacts within 1.17 times their covalent radii and 0.7 Å of both atoms' shortest: Cu–P 12.4 per nm² at 2.24–2.55 Å, Cu–Ba 1.8 per nm² at 3.40–3.83 Å", "structure": {"cell_A": [[6.184, 0.0, 0.0], [0.0, 18.217, 0.0], [0.0, 0.0, 50.4]], "symbols": "P P Ba Ba Ba P P P P Ba Ba Ba P P P P Ba Ba Ba P P P P Ba Ba Ba P P P P Ba Ba Ba P P P P Ba Ba Ba P P P P Ba Ba Ba P P P P Ba Ba Ba P P P P Ba Ba Ba P P P P Ba Ba Ba P P P P Ba Ba Ba P P P P Ba Ba Ba P P Cu Au Cu Cu Cu Au Cu Cu Cu Au Cu Cu Cu Au Cu Cu Cu Au Cu Cu Cu Au Cu Cu Cu Au Cu Cu Cu Au Cu Cu Cu Au Cu Cu Cu Au Cu Cu Cu Au Cu Cu Cu Au Cu Cu Cu Au Cu Cu Cu Au Cu Cu Cu Au Cu Cu Cu Au Cu Cu Cu Au Cu Cu Cu Au Cu Cu Cu Au Cu Cu Cu Au Cu Cu Cu Au Cu Cu Cu Au Cu Cu Cu Au Cu Cu Cu Au Cu Cu Cu Au Cu Cu Cu Au Cu Cu Cu Au Cu Cu Cu Au Cu Cu Cu Au Cu Cu Cu Au Cu Cu", "substrate_atoms": 84, "positions_from_the_learned_potential_A": [[4.9, 2.94, 7.44], [5.08, 4.74, 8.57], [5.09, 7.51, 9.67], [2.02, 3.93, 8.76], [4.99, 1.71, 10.12], [4.45, 4.7, 10.85], [1.82, 1.35, 10.98], [2.81, 6.13, 11.35], [3.12, 0.0, 12.18], [0.05, 5.98, 13.19], [0.0, 0.0, 13.28], [3.15, 3.08, 13.36], [6.15, 9.05, 14.44], [0.13, 3.16, 14.72], [4.77, 7.72, 15.56], [1.51, 4.5, 15.84], [1.6, 7.63, 16.91], [4.64, 4.55, 16.99], [1.6, 1.48, 17.07], [1.51, 4.61, 18.14], [4.77, 1.39, 18.42], [0.13, 5.95, 19.26], [6.15, 0.06, 19.54], [3.15, 6.03, 20.62], [3.1, 0.0, 20.7], [0.05, 3.08, 20.77], [3.05, 9.05, 21.85], [3.22, 3.16, 22.13], [1.68, 7.72, 22.97], [4.6, 4.5, 23.25], [4.66, 7.7, 24.36], [1.53, 4.51, 24.42], [4.73, 1.47, 24.49], [4.61, 4.63, 25.53], [1.59, 1.42, 26.03], [3.2, 5.89, 26.67], [3.13, 0.03, 26.84], [6.14, 6.13, 28.05], [0.18, 17.77, 28.29], [3.46, 2.92, 28.19], [6.08, 9.06, 29.23], [2.42, 5.4, 30.05], [1.81, 12.05, 7.44], [1.99, 13.85, 8.57], [2.0, 16.62, 9.67], [5.11, 13.04, 8.76], [1.9, 10.82, 10.12], [1.36, 13.8, 10.85], [4.91, 10.46, 10.98], [5.9, 15.24, 11.35], [0.03, 9.11, 12.18], [3.15, 15.08, 13.19], [3.1, 9.11, 13.28], [0.05, 12.19, 13.36], [3.05, 18.16, 14.44], [3.22, 12.27, 14.72], [1.68, 16.82, 15.56], [4.6, 13.61, 15.84], [4.69, 16.74, 16.91], [1.55, 13.66, 16.99], [4.69, 10.59, 17.07], [4.6, 13.72, 18.14], [1.68, 10.5, 18.42], [3.22, 15.06, 19.26], [3.05, 9.16, 19.54], [0.05, 15.14, 20.62], [0.0, 9.11, 20.7], [3.15, 12.19, 20.77], [6.15, 18.16, 21.85], [0.13, 12.27, 22.13], [4.77, 16.82, 22.97], [1.51, 13.61, 23.25], [1.6, 16.78, 24.26], [4.64, 13.64, 24.33], [1.52, 10.58, 24.52], [1.53, 13.66, 25.52], [4.54, 10.68, 25.99], [0.2, 15.05, 26.56], [6.01, 9.36, 27.0], [3.36, 15.21, 27.61], [2.95, 8.95, 28.19], [6.1, 12.35, 28.4], [3.16, 18.05, 29.07], [2.17, 14.14, 30.09], [4.43, 2.31, 42.85], [0.31, 3.82, 42.96], [2.36, 3.06, 41.64], [0.32, 1.55, 41.64], [0.31, 3.82, 40.26], [4.43, 2.3, 40.25], [0.31, 1.54, 38.93], [2.37, 3.06, 38.93], [4.43, 2.3, 37.59], [0.31, 3.82, 37.59], [2.37, 3.06, 36.24], [0.31, 1.54, 36.24], [0.31, 3.8, 34.92], [4.43, 2.28, 34.91], [0.31, 1.52, 33.56], [2.34, 3.02, 33.61], [4.37, 2.33, 32.18], [0.22, 3.82, 32.26], [2.35, 3.23, 31.07], [0.22, 1.62, 30.99], [0.31, 17.49, 42.85], [2.37, 0.79, 42.96], [4.43, 0.03, 41.64], [2.38, 16.73, 41.64], [2.37, 0.79, 40.26], [0.31, 17.48, 40.25], [2.37, 16.73, 38.93], [4.43, 0.03, 38.93], [0.31, 17.48, 37.59], [2.37, 0.78, 37.59], [4.43, 0.02, 36.24], [2.37, 16.72, 36.24], [2.38, 0.75, 34.88], [0.3, 17.48, 34.88], [2.35, 16.76, 33.48], [4.42, 0.04, 33.48], [0.32, 17.49, 32.05], [2.34, 0.8, 32.09], [4.5, 0.18, 30.85], [2.32, 16.58, 30.65], [4.43, 11.41, 42.85], [0.31, 12.93, 42.96], [2.36, 12.17, 41.64], [0.32, 10.66, 41.64], [0.31, 12.93, 40.26], [4.43, 11.41, 40.25], [0.31, 10.65, 38.93], [2.37, 12.17, 38.93], [4.43, 11.41, 37.59], [0.31, 12.93, 37.59], [2.37, 12.17, 36.24], [0.31, 10.65, 36.24], [0.33, 12.92, 34.87], [4.44, 11.41, 34.9], [0.35, 10.64, 33.51], [2.37, 12.14, 33.54], [4.46, 11.38, 32.16], [0.26, 12.88, 32.11], [2.44, 12.06, 30.91], [0.35, 10.54, 30.9], [2.37, 14.45, 42.85], [4.43, 15.97, 42.96], [0.3, 15.21, 41.64], [4.44, 13.69, 41.64], [4.43, 15.97, 40.26], [2.37, 14.45, 40.25], [4.43, 13.69, 38.93], [0.31, 15.21, 38.93], [2.37, 14.45, 37.59], [4.43, 15.96, 37.59], [0.31, 15.21, 36.24], [4.43, 13.69, 36.24], [4.4, 15.99, 34.86], [2.37, 14.45, 34.9], [4.45, 13.7, 33.56], [0.25, 15.2, 33.57], [2.33, 14.49, 32.35], [4.44, 16.03, 32.11], [0.3, 15.17, 30.9], [4.28, 13.71, 30.96], [0.31, 8.38, 42.85], [2.37, 9.89, 42.96], [4.43, 9.13, 41.64], [2.38, 7.62, 41.64], [2.37, 9.9, 40.26], [0.31, 8.37, 40.25], [2.37, 7.62, 38.93], [4.43, 9.13, 38.93], [0.31, 8.37, 37.59], [2.37, 9.89, 37.59], [4.43, 9.13, 36.24], [2.37, 7.62, 36.24], [2.38, 9.91, 34.89], [0.32, 8.4, 34.94], [2.4, 7.64, 33.63], [4.46, 9.15, 33.57], [0.37, 8.35, 32.29], [2.45, 9.83, 32.12], [4.56, 9.1, 30.91], [2.36, 7.5, 31.01], [2.37, 5.34, 42.85], [4.43, 6.86, 42.96], [0.3, 6.1, 41.64], [4.44, 4.58, 41.64], [4.43, 6.86, 40.26], [2.37, 5.34, 40.25], [4.43, 4.58, 38.93], [0.31, 6.1, 38.93], [2.37, 5.34, 37.59], [4.43, 6.86, 37.59], [0.31, 6.1, 36.24], [4.43, 4.58, 36.24], [4.42, 6.87, 34.94], [2.37, 5.33, 34.96], [4.43, 4.58, 33.65], [0.29, 6.09, 33.68], [2.38, 5.34, 32.41], [4.5, 6.88, 32.26], [0.42, 6.08, 31.11], [4.38, 4.64, 30.97]], "relaxed_positions_A": [[4.9, 2.94, 7.44], [5.08, 4.74, 8.57], [5.09, 7.51, 9.67], [2.02, 3.93, 8.76], [4.99, 1.71, 10.12], [4.45, 4.7, 10.85], [1.82, 1.35, 10.98], [2.81, 6.13, 11.35], [3.12, 0.0, 12.18], [0.05, 5.98, 13.19], [0.0, 0.0, 13.28], [3.15, 3.08, 13.36], [6.15, 9.05, 14.44], [0.13, 3.16, 14.72], [4.77, 7.72, 15.56], [1.51, 4.5, 15.84], [1.6, 7.63, 16.91], [4.64, 4.55, 16.99], [1.6, 1.48, 17.07], [1.51, 4.61, 18.14], [4.77, 1.39, 18.42], [0.13, 5.95, 19.26], [6.15, 0.06, 19.54], [3.15, 6.03, 20.62], [3.1, 0.0, 20.7], [0.05, 3.08, 20.77], [3.05, 9.05, 21.85], [3.22, 3.16, 22.13], [1.68, 7.72, 22.97], [4.6, 4.5, 23.25], [4.64, 7.7, 24.38], [1.54, 4.52, 24.43], [4.72, 1.48, 24.49], [4.61, 4.65, 25.56], [1.59, 1.44, 26.01], [3.18, 5.91, 26.69], [3.14, 0.05, 26.82], [6.13, 6.14, 28.1], [0.19, 17.83, 28.3], [3.44, 2.93, 28.19], [6.08, 9.09, 29.23], [2.4, 5.35, 30.08], [1.81, 12.05, 7.44], [1.99, 13.85, 8.57], [2.0, 16.62, 9.67], [5.11, 13.04, 8.76], [1.9, 10.82, 10.12], [1.36, 13.8, 10.85], [4.91, 10.46, 10.98], [5.9, 15.24, 11.35], [0.03, 9.11, 12.18], [3.15, 15.08, 13.19], [3.1, 9.11, 13.28], [0.05, 12.19, 13.36], [3.05, 18.16, 14.44], [3.22, 12.27, 14.72], [1.68, 16.82, 15.56], [4.6, 13.61, 15.84], [4.69, 16.74, 16.91], [1.55, 13.66, 16.99], [4.69, 10.59, 17.07], [4.6, 13.72, 18.14], [1.68, 10.5, 18.42], [3.22, 15.06, 19.26], [3.05, 9.16, 19.54], [0.05, 15.14, 20.62], [0.0, 9.11, 20.7], [3.15, 12.19, 20.77], [6.15, 18.16, 21.85], [0.13, 12.27, 22.13], [4.77, 16.82, 22.97], [1.51, 13.61, 23.25], [1.58, 16.79, 24.3], [4.64, 13.65, 24.35], [1.49, 10.59, 24.52], [1.53, 13.68, 25.52], [4.52, 10.7, 25.97], [0.17, 15.06, 26.58], [6.0, 9.39, 26.99], [3.33, 15.24, 27.64], [2.94, 9.0, 28.2], [6.12, 12.36, 28.39], [3.17, 18.06, 29.08], [2.2, 14.11, 30.12], [4.44, 2.29, 42.92], [0.32, 3.81, 43.03], [2.37, 3.05, 41.71], [0.32, 1.53, 41.7], [0.31, 3.81, 40.33], [4.44, 2.29, 40.31], [0.32, 1.53, 38.99], [2.38, 3.05, 38.99], [4.44, 2.29, 37.65], [0.32, 3.8, 37.65], [2.38, 3.05, 36.31], [0.32, 1.53, 36.31], [0.32, 3.78, 34.99], [4.43, 2.26, 34.96], [0.31, 1.49, 33.62], [2.34, 3.0, 33.66], [4.36, 2.32, 32.22], [0.21, 3.81, 32.32], [2.32, 3.19, 31.1], [0.2, 1.61, 31.05], [0.32, 17.47, 42.92], [2.38, 0.77, 43.03], [4.43, 0.01, 41.71], [2.38, 16.71, 41.7], [2.37, 0.77, 40.33], [0.32, 17.47, 40.31], [2.38, 16.71, 38.99], [4.44, 0.01, 38.99], [0.32, 17.47, 37.65], [2.38, 0.77, 37.65], [4.44, 0.01, 36.31], [2.38, 16.71, 36.31], [2.38, 0.74, 34.95], [0.3, 17.46, 34.93], [2.36, 16.74, 33.54], [4.42, 0.03, 33.53], [0.33, 17.46, 32.1], [2.34, 0.78, 32.15], [4.5, 0.13, 30.89], [2.35, 16.59, 30.71], [4.44, 11.4, 42.92], [0.32, 12.92, 43.03], [2.37, 12.16, 41.71], [0.32, 10.64, 41.7], [0.31, 12.92, 40.33], [4.44, 11.4, 40.31], [0.32, 10.64, 38.99], [2.38, 12.16, 38.99], [4.44, 11.4, 37.65], [0.32, 12.91, 37.65], [2.38, 12.15, 36.31], [0.32, 10.64, 36.31], [0.33, 12.9, 34.92], [4.45, 11.4, 34.94], [0.36, 10.62, 33.56], [2.38, 12.13, 33.57], [4.47, 11.34, 32.18], [0.27, 12.87, 32.15], [2.44, 12.04, 30.95], [0.36, 10.52, 30.93], [2.38, 14.44, 42.92], [4.44, 15.95, 43.03], [0.31, 15.19, 41.71], [4.45, 13.68, 41.7], [4.44, 15.95, 40.33], [2.38, 14.43, 40.31], [4.44, 13.67, 38.99], [0.31, 15.19, 38.99], [2.38, 14.43, 37.65], [4.44, 15.95, 37.65], [0.32, 15.19, 36.31], [4.44, 13.67, 36.31], [4.41, 15.98, 34.92], [2.37, 14.44, 34.95], [4.46, 13.68, 33.61], [0.26, 15.19, 33.62], [2.34, 14.49, 32.38], [4.45, 16.01, 32.16], [0.33, 15.16, 30.93], [4.3, 13.7, 31.0], [0.32, 8.36, 42.92], [2.38, 9.88, 43.03], [4.43, 9.12, 41.71], [2.38, 7.61, 41.7], [2.37, 9.88, 40.33], [0.32, 8.36, 40.31], [2.38, 7.6, 38.99], [4.44, 9.12, 38.99], [0.32, 8.36, 37.65], [2.38, 9.88, 37.65], [4.44, 9.12, 36.31], [2.38, 7.6, 36.31], [2.39, 9.9, 34.94], [0.33, 8.39, 34.99], [2.42, 7.62, 33.68], [4.47, 9.14, 33.61], [0.39, 8.32, 32.32], [2.46, 9.79, 32.15], [4.57, 9.04, 30.92], [2.39, 7.46, 31.04], [2.38, 5.33, 42.92], [4.44, 6.84, 43.03], [0.31, 6.08, 41.71], [4.45, 4.57, 41.7], [4.44, 6.85, 40.33], [2.38, 5.32, 40.31], [4.44, 4.57, 38.99], [0.31, 6.08, 38.99], [2.38, 5.32, 37.65], [4.44, 6.84, 37.65], [0.32, 6.08, 36.31], [4.44, 4.56, 36.31], [4.43, 6.86, 35.0], [2.38, 5.32, 35.01], [4.43, 4.57, 33.72], [0.3, 6.08, 33.74], [2.39, 5.31, 32.47], [4.51, 6.85, 32.32], [0.42, 6.05, 31.16], [4.36, 4.62, 31.02]], "largest_force_eV_per_A": 0.019}, "notes_on_the_results": {"known_limit": "No atom of Ba₃P₄ moved so far in the joined cell, so that slab may have rearranged differently there, or not at all. Against measurements of liquid metals on crystals with a gap, this method's works of separation did worse than predicting no change. They are those of ideal, clean faces, and can be many times the measured ones, above all on diamond, SiC and nitrides. Our DFT code often warns that a k-mesh, which is shifted off Γ, lacks the crystal's symmetry. For 107 bulk crystals with that warning, the HSE06 gaps were within 0.1 eV of VASP's. Its effect on the slabs is untested.", "warnings": ["The slab of Ba₃P₄ carries a field, by which its levels are put 0.15 eV higher at the interface than in its middle. The values are less sure for that.", "Alone, the slab of Ba₃P₄ has states deep in its gap, as a face that isn't fully reconstructed does. Its bare levels, the dipole and the work may therefore be far from a real surface's, and so may the line-up where the crystals hardly bond.", "The joined cell has rearranged, moving an atom of P in Ba₃P₄ by 3.4 Å, and another search could end elsewhere.", "The crystals have begun to react or mix, and the values include that. These atoms have lost at least half of their shortest bonds to their own crystal, and are bonded to the other: 2 P of Ba₃P₄ (from P to Cu).", "Alone, the slab of Ba₃P₄ has rearranged, moving an atom of P by 4.3 Å, much as in the joined cell. Its bare levels are that slab's, and the work is measured against it."]}, "run_times": ["structure search with the learned potential PET-MAD and D3 (204 atoms): 506 s on 16 vCPUs (AMD EPYC).", "r²SCAN+rVV10 potentials and edges of a bulk crystal in our DFT code (14 atoms): 18 s on 16 vCPUs (Intel Xeon).", "HSE06 band edges of a bulk crystal in our DFT code (14 atoms): 19 s on 16 vCPUs (AMD EPYC).", "r²SCAN+rVV10 relaxation of a slab in our DFT code, 2 runs (204 atoms): 953 to 1,652 s each on 60 vCPUs (Intel Xeon).", "r²SCAN+rVV10 single point of a slab in our DFT code, 2 runs (204 atoms): 415 to 498 s each on 60 vCPUs (Intel Xeon).", "r²SCAN+rVV10 relaxation of a slab in our DFT code, 3 runs (84 to 120 atoms): 178 to 780 s each on 16 vCPUs (AMD EPYC, Intel Xeon).", "r²SCAN+rVV10 single point of a slab in our DFT code, 3 runs (84 to 120 atoms): 105 to 513 s each on 16 vCPUs (AMD EPYC, Intel Xeon)."]}